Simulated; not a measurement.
{"formula": "Bi2MgF12", "space_group": "P-1", "property": "effective masses", "method": {"name": "r²SCAN+rVV10 without spin–orbit coupling or phonons, as the bare bands' conductivity masses, averaged over each edge's carriers at 300 K", "program": "The DFT code and BoltzTraP2 26.3.1", "known_error": "We have no test on bands as narrow as its holes', whose masses depend strongly on the functional, and whose real carriers often hop as small polarons, while in our tests the electrons' masses of 12 semiconductors were 8% off HSE06's."}, "notes": ["A carrier's mass is the harmonic mean over directions.", "The distance to the next band is the least at one k-point, among the states within 0.1 eV of the edge.", "Spin–orbit coupling on its heavy atoms can change the masses markedly.", "Values are capped at 50 mₑ. A heavier mass is only rough, and the interpolation's noise can make it far too light.", "The remaining notes are on the crystal's structure and ground state.", "The gap of a halide in r²SCAN+rVV10 is typically 25 to 35% too narrow, by our tests."], "caution": "The crystal's structure or ground state is in some doubt; see the notes after the results.", "values": {"electron_mass_mₑ": 0.99, "electron_masses_by_direction_mₑ": {"at 3° from the normal to the ac plane": 0.94, "at 5° from [10−1]": 0.99, "at 25° from a": 1.1}, "electron_mass_within_layers_mₑ": 0.99, "electron_density_of_states_mass_mₑ": 0.95, "effective_density_of_conduction_states_at_300_K_per_cm3": 2.3e+19, "conduction_bottom_at": "Γ", "distance_to_the_next_conduction_band_eV": 0.62, "hole_mass_mₑ": 13, "hole_masses_by_direction_mₑ": {"at 6° from b": 5.5, "at 19° from the normal to the bc plane": 31, "at 10° from the normal to the ab plane": "over 50"}, "hole_mass_within_layers_mₑ": 9.4, "hole_density_of_states_mass_mₑ": 13, "effective_density_of_valence_states_at_300_K_per_cm3": 1.1e+21, "valence_top_at": "Γ", "distance_to_the_next_valence_band_eV": 0.0}, "structure": {"cell": {"a": 4.993, "b": 5.431, "c": 8.578, "alpha": 74.06, "beta": 89.55, "gamma": 63.44}, "sites": [["Bi", "2i", 0.2657, 0.5171, 0.7271], ["Mg", "1a", 0, 0, 0], ["F", "2i", -0.0012, 0.7433, 0.8737], ["F", "2i", 0.0507, 0.2481, 0.4617], ["F", "2i", 0.0633, 0.2571, 0.8044], ["F", "2i", 0.4433, 0.7539, 0.0599], ["F", "2i", 0.4455, 0.7507, 0.3805], ["F", "2i", 0.4688, 0.759, 0.7126]], "relaxed_in": "r²SCAN+rVV10", "starting_structure": "a guess, made by putting other elements into another crystal's structure, and relaxing or resizing it with learned potentials"}, "ground_state": {"method": "r²SCAN+rVV10", "program": "dft", "energy_above_hull_meV_per_atom": 0, "magnetic_order": "none"}, "notes_on_the_results": {"notes": ["Holes, whose edge lies at Γ: 5.54 mₑ at 6° from b, 30.6 at 19° from the normal to the bc plane and 78 at 10° from the normal to the ab plane, with a harmonic mean of 13.3. Within the layers the mass runs from 5.54 mₑ at 5° from b to 31.2 at 9° from the normal to the bc plane, with a harmonic mean of 9.41. Their density-of-states mass, with all bands and valleys, is 12.7 mₑ. At the edge's own wavevector, the next band lies 0.10 eV lower. Among the states within 0.1 eV of the edge, that vertical distance falls to zero.", "The remaining notes are on the crystal's structure and ground state.", "Learned potentials relaxed some other structures of this formula and put them higher, and DFT didn't calculate them, so one may still be lower."]}, "run_times": {"this_property": ["r²SCAN+rVV10 single point with band energies, 5 runs (15 atoms, 60 k-points): from 9 s (bands at 162 k-points) to 18 s (bands at 320 k-points) on 16 vCPUs (AMD EPYC), summing to 64 s.", "BoltzTraP2, band interpolation and Boltzmann transport (15 atoms, 11 bands, 544 irreducible k-points): 12 s on 4 vCPUs (AMD EPYC).", "Together these used 18 vCPU-minutes."]}}